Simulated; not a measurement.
{"formula": "CaGaAs", "space_group": "Cmcm", "property": "orbital make-up of the electronic states", "method": {"name": "r²SCAN, with Löwdin's projections of the states", "program": "our DFT code", "known_error": "In our tests on 61 crystals, our DFT code and VASP agreed within 0.05 eV on a centre and 1 point on a share nine times in ten, but another choice of orbitals often changes a share by 10 to 60% of itself, and typically moves a centre by 0.1 eV, or by 0.3 for an early metal's d and 0.7 for a metal's p."}, "notes": ["Our DFT code projects the states on free atoms' orbitals, made orthogonal by Löwdin's method, and our own script averages over energy, so counts and shares are approximate.", "A shell's centre is the mean energy of the middle 80% of its filled states, over all its element's atoms, and its marks are the means around their 10% and 90% points. Its count includes its share of the bonds, so a formally empty shell has one too.", "Energies are from the Fermi level, and states are counted down to −17 eV. A shell may have gaps between its marks, so its centre is a mean and needn't be a level. Weight in a distant band can pull a mark far out, and the centre too.", "Densities of states are of both spins, and are converged to about 5%, except beside narrow peaks and in dips. Those at the Fermi level are averaged over about 0.1 eV, so beside a steep edge they take in its tail.", "The rest of the states lies in shells that aren't named, such as most elements' outer s, or in no orbital, as between the atoms. Most metals' empty p shells aren't projected on, so their neighbours' counts and shares take in part of that weight.", "The empty d shell of Ca is projected on for the shares, and not for the counts.", "The d shell of Ca is wide enough to take in part of the neighbours' states, so its weight at the Fermi level can be too high."], "structure": {"cell": {"a": 3.891, "b": 15.917, "c": 4.558}, "sites": [["Ca", "4c", 0, 0.1677, 0.25], ["Ga", "4c", 0, 0.9642, 0.25], ["As", "4c", 0, 0.3574, 0.25]], "relaxed_in": "r²SCAN", "starting_structure": "a guess, made by putting other elements into another crystal's structure, and relaxing or resizing it with learned potentials"}, "values": {"filled_shells": {"Ga 4s": {"electrons_per_atom": 1.1, "centre_eV": -7.19, "lower_mark_eV": -11.1, "upper_mark_eV": -3.4}, "Ga 4p": {"electrons_per_atom": 2.1, "centre_eV": null, "lower_mark_eV": null, "upper_mark_eV": -1.6}, "As 4s": {"electrons_per_atom": 1.6, "centre_eV": -11.23, "lower_mark_eV": -12.0, "upper_mark_eV": -7.7}, "As 4p": {"electrons_per_atom": 4.4, "centre_eV": -2.95, "lower_mark_eV": -5.5, "upper_mark_eV": -1.7}}, "states_at_the_fermi_level_per_eV_per_atom": 0.041, "mean_states_per_eV_per_atom_in_ranges_from_the_fermi_level": {"−1.5 to 0 eV": 0.11, "−0.3 to 0 eV": 0.033, "0 to 0.3 eV": 0.073, "0 to 1.5 eV": 0.37}, "shares_at_the_fermi_level_percent": {"Ca 3d": 29, "Ga 4p": 26, "Ga 4s": 18, "As 4p": 17, "the rest": 10}, "states_at_the_fermi_level_per_eV_per_atom_of_its_element": {"Ca 3d": 0.036, "Ga 4s": 0.021, "Ga 4p": 0.031, "As 4s": 0.0, "As 4p": 0.021}}, "ground_state": {"method": "r²SCAN", "program": "our DFT code", "energy_above_hull_meV_per_atom": 0, "magnetic_order": "none"}, "notes_on_the_results": {"notes": ["Part of Ga 4p lies far down, among the s bands, which pull its lower mark down to −10.4 eV, and can pull its centre too, which comes out at −4.15 eV, so neither is given as a value.", "Within 1.5 eV of the Fermi level the density of states, per eV and atom and averaged over about 0.1 eV, is highest (0.50) at +1.35 eV. Within 1.5 eV of the Fermi level it is lowest (0.032) at −0.20 eV.", "The remaining notes are on the crystal's structure and ground state.", "An estimate puts this formula's other structure higher. It rests on a stored DFT result in our DFT code's r²SCAN+rVV10, shifted by a fit to the scale of our DFT code's r²SCAN. Only the shift depends on a structure that a learned potential relaxed."]}, "run_times": {"this_property": ["Our DFT code, r²SCAN single point with density of states, 2 runs (6 atoms, 648 k-points, 4,335-point k-mesh for the density of states): 23 to 27 s each on 16 vCPUs (AMD EPYC).", "Of these, the runs added for the analysis of the shells (methods run: r²SCAN) used 6.1 vCPU-minutes.", "Of these, the runs added for the analysis of the Fermi level (methods run: r²SCAN) used 7.2 vCPU-minutes.", "A calculation may also rest on runs that weren't added for it."]}}